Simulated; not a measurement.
{"formula": "Sc2Se5O13", "space_group": "P-1", "property": "orbital make-up of the electronic states", "method": {"name": "r²SCAN+rVV10, with Löwdin's projections of the states", "program": "our DFT code", "known_error": "In our tests on 61 crystals, our DFT code and VASP agreed within 0.05 eV on a centre and 1 point on a share nine times in ten, but another choice of orbitals often changes a share by 10 to 60% of itself, and typically moves a centre by 0.1 eV, or by 0.3 for an early metal's d and 0.7 for a metal's p."}, "notes": ["Our DFT code projects the states on free atoms' orbitals, made orthogonal by Löwdin's method, and our own script averages over energy, so counts and shares are approximate.", "A shell's centre is the mean energy of the middle 80% of its filled states, over all its element's atoms, and its marks are the means around their 10% and 90% points. Its count includes its share of the bonds, so a formally empty shell has one too.", "What a shell has below the lowest energy that is counted, as in the 2s bands of N, O and F, is left out, so its count can be short.", "Energies are from the valence-band top, and states are counted down to −12 eV. A shell may have gaps between its marks, so its centre is a mean and needn't be a level. Weight in a distant band can pull a mark far out, and the centre too.", "The shares of the highest filled and the lowest empty state are means over any states that are degenerate with them. Those within 0.3 eV can differ, since a flatter band nearby can outweigh that state.", "The rest of the states lies in shells that aren't named, such as most elements' outer s, or in no orbital, as between the atoms. Most metals' empty p shells aren't projected on, so their neighbours' counts and shares take in part of that weight.", "The d shell of Sc is wide enough to take in part of the neighbours' states, so its weight in the filled states can be too high.", "These states are calculated without spin–orbit coupling, which would split Se 4p.", "The remaining notes are on the crystal's structure and ground state.", "The gap in r²SCAN+rVV10 is typically 20 to 30% too narrow, by our tests."], "values": {"filled_shells": {"Sc 3d": {"electrons_per_atom": 1.1, "centre_eV": -3.39, "lower_mark_eV": -6.4, "upper_mark_eV": -1.1}, "Se 4p": {"electrons_per_atom": 2.0, "centre_eV": -4.98, "lower_mark_eV": -7.0, "upper_mark_eV": -1.4}, "O 2p": {"electrons_per_atom": 4.8, "centre_eV": -2.9, "lower_mark_eV": -6.3, "upper_mark_eV": -0.9}}, "shares_within_0.3_eV_of_the_valence_band_top_percent": {"O 2p": 65, "Se 4p": 17, "Sc 3d": 3, "the rest": 15}, "shares_within_0.3_eV_of_the_conduction_band_bottom_percent": {"Se 4p": 54, "O 2p": 18, "Sc 3d": 13, "the rest": 14}, "shares_of_the_highest_filled_state_percent": {"O 2p": 66, "Se 4p": 17, "Sc 3d": 2, "the rest": 15}, "shares_of_the_lowest_empty_state_percent": {"Se 4p": 55, "O 2p": 17, "Sc 3d": 14, "the rest": 14}}, "structure": {"cell": {"a": 6.5, "b": 8.195, "c": 10.257, "alpha": 89.05, "beta": 87.12, "gamma": 75.34}, "sites": [["Sc", "2i", 0.0046, 0.2555, 0.2574], ["Sc", "2i", 0.4467, 0.4703, 0.3129], ["Se", "2i", 0.1117, 0.3566, 0.6325], ["Se", "2i", 0.1686, 0.8081, 0.1475], ["Se", "2i", 0.2818, 0.3777, 0.0024], ["Se", "2i", 0.2897, 0.8692, 0.4961], ["Se", "2i", 0.4441, 0.9001, 0.7959], ["O", "2i", 0.0531, 0.3461, 0.0738], ["O", "2i", 0.0591, 0.8232, 0.5534], ["O", "2i", 0.069, 0.2571, 0.7851], ["O", "2i", 0.0856, 0.0125, 0.1822], ["O", "2i", 0.1246, 0.4982, 0.3779], ["O", "2i", 0.2352, 0.4937, 0.6973], ["O", "2i", 0.3092, 0.7476, 0.7881], ["O", "2i", 0.3307, 0.2195, 0.2795], ["O", "2i", 0.3412, 0.7377, 0.2653], ["O", "2i", 0.3452, 0.9883, 0.623], ["O", "2i", 0.3553, 0.4949, 0.1178], ["O", "2i", 0.4585, 0.1811, 0.0249], ["O", "2i", 0.4616, 0.6722, 0.5125]], "relaxed_in": "r²SCAN+rVV10", "starting_structure": "a guess, made by putting other elements into another crystal's structure, and relaxing or resizing it with learned potentials"}, "ground_state": {"method": "r²SCAN+rVV10", "program": "our DFT code", "energy_above_hull_meV_per_atom": 0, "magnetic_order": "none"}, "run_times": {"this_property": ["Our DFT code, r²SCAN+rVV10 single point with density of states (40 atoms, 48 k-points, 378-point k-mesh for the density of states): 2.8 min on 16 vCPUs (AMD EPYC)."]}}